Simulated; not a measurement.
{"series": "A film of polar (Pca2₁) Hf₀.₅Zr₀.₅O₂ (111), 6 cation planes thick, at the polar bulk's lattice, between two like electrodes, polarised upwards, with one O vacancy just above cation plane 1 (by its place in the cubic fluorite), on a site that is fourfold in the bulk", "what_changes": "both electrodes", "about": "These values are gathered from the members' own records, and the series may have further members that aren't given here. A pair of members is compared in the methods that have both. The methods disagree on it if two put it in opposite orders, each by more than any stated margin, and it's otherwise too close to tell if one is within that margin. Signs are counted likewise. A percentage is null where the mean size is within the margin. Agreement between methods doesn't show that they're right.", "quantities": [{"quantity": "the energy to make the defect, in eV, against half of O₂", "methods_and_checks": ["Each is a shorted, periodic stack at 0 K, relaxed in r²SCAN+rVV10 in VASP from one domain, with interfaces that the learned potential PET-MAD proposed. The other methods are single points on that structure. The electrodes are strained onto the film, by amounts and in cells that can differ between members. An alloy is one ordered arrangement. A stack with an electrode of pure Fe, Co or Ni has collinear spin, and any other has no spin, even if it's magnetic. A defect can trade electrons with the electrodes, and a charged one is then a sheet of charge, which can cost more than a dilute one would. These energies have no measured values to be checked against. Faces of nearly the same energy can have very different barriers, and the search can miss a lower one. Between HfO₂, Hf₀.₅Zr₀.₅O₂ and ZrO₂ on one electrode, beyond the usual shift between those films, 30% of the barriers differed by over 0.25 eV (14% of their mean), and the worst by 2.5 eV, which can reverse the change on switching. So such a difference may come from the face that was found, and not from the film or electrode."], "members": [{"member": "Ir(111)", "note": "There is one in 45 Å², and the emptied site is 1.1 Å above the bottom cation plane. Its cell has 45 Å², with an electrode strained by up to 2%. It has doubts on a change in the film itself.", "r²SCAN+rVV10": 4.03, "PBEsol": 3.65, "LDA": 4.07, "RPBE": 3.29}, {"member": "Pt(111)", "note": "There is one in 45 Å², and the emptied site is 1.0 Å above the bottom cation plane. Its cell has 45 Å², with an electrode strained by up to 3%. It has doubts on a distorted electrode and a change in the film itself.", "r²SCAN+rVV10": 3.72, "PBEsol": 3.4, "LDA": 3.9, "RPBE": 2.7}, {"member": "Rh(111)", "note": "There is one in 45 Å², and the emptied site is 1.1 Å above the bottom cation plane. Its cell has 45 Å², with an electrode strained by up to 3%. It has doubts on a distorted electrode and a change in the film itself.", "r²SCAN+rVV10": 4.31, "PBEsol": 3.84, "LDA": 4.24, "RPBE": 3.46}, {"member": "Ru(0001)", "note": "There is one in 45 Å², and the emptied site is 1.0 Å above the bottom cation plane. Its cell has 45 Å², with an electrode strained by up to 3%. It has doubts on a change in the film itself.", "r²SCAN+rVV10": 5.0, "PBEsol": 4.55, "LDA": 5.0, "RPBE": 4.04}], "agreement": {"margin": 0.05, "all methods": {"on_each_member's_sign": {"agree": 4, "disagree": 0}, "on_each_pair's_order": {"agree": 6, "disagree": 0}}, "PBEsol against r²SCAN+rVV10": {"on_each_member's_sign": {"agree": 4, "disagree": 0}, "on_each_pair's_order": {"agree": 6, "disagree": 0}, "mean_difference": -0.405, "mean_absolute_difference_as_percent_of_the_mean_size": 9.5, "mean_absolute_difference_in_changes_between_members_as_percent_of_their_mean_size": 12.6}, "LDA against r²SCAN+rVV10": {"on_each_member's_sign": {"agree": 4, "disagree": 0}, "on_each_pair's_order": {"agree": 6, "disagree": 0}, "mean_difference": 0.0375, "mean_absolute_difference_as_percent_of_the_mean_size": 1.7, "mean_absolute_difference_in_changes_between_members_as_percent_of_their_mean_size": 19.2}, "RPBE against r²SCAN+rVV10": {"on_each_member's_sign": {"agree": 4, "disagree": 0}, "on_each_pair's_order": {"agree": 6, "disagree": 0}, "mean_difference": -0.892, "mean_absolute_difference_as_percent_of_the_mean_size": 20.9, "mean_absolute_difference_in_changes_between_members_as_percent_of_their_mean_size": 23.1}}}]}